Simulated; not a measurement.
{"property": "segregation of a dopant, solute or vacancy to a planar fault", "host": "Pt", "host_structure": "fcc", "fault": "top of the slip by 1/6[1 1 -2] on (1 1 1)", "guest": "As on a site of Pt", "series": ["Guests on sites of Pt at the top of the slip by 1/6[1 1 -2] on (1 1 1) in fcc Pt"], "definition": "A segregation energy is that of the cell with the guest at a site, less that with it at the reference, 10.3 Å from the fault's middle. A negative one means that the fault binds the guest. The crystal has slipped by 0.88 of the vector, where its energy is highest, so a negative one lowers the barrier to slip.", "method": "r²SCAN, with plane waves and PAW, in a fixed periodic cell of 120 sites, in which the faults lie 23 Å apart and the guest 9.7 Å from its images. The learned potential PET-MAD, which knows no charge, relaxed 15 starts, with the guest or its neighbours pushed off each site. r²SCAN relaxed every atom, from each ideal site and from a form off it, keeping each start's symmetry, with each atomic plane's centre held sideways. The plane waves faded out smoothly about a cutoff of 570 eV, with Gaussian smearing of 0.2 eV, and energies are taken to zero width. It was relaxed on 4×4×1 k-points, and its energy is on 7×7×2. The DFT code's search for lower electronic states ran on each final structure, on the coarser mesh, and included magnetic ones. PBEsol and RPBE repeated the main sites as single points on r²SCAN's structures, at 330 and 330 eV. The structures were scaled by 0.994 for PBEsol and 1.013 for RPBE, which brings the pure host to that functional's own volume. There is no spin–orbit coupling, and no vibration or temperature. Neighbours are listed out to 3.40 Å, or to 1.22 times the nearest one's distance if that is more.", "known_errors": "These segregation energies haven't been checked against measurements. Wider or longer cells, or denser k-meshes, moved the energies of ten substitutional solutes in nonmagnetic elemental metals by 0.005 eV (5%) on average, and at most by 0.02. Larger cells weren't tried in compounds. A search with three times the starts and no symmetry changed one of 13 cases drawn at random, none of them an interstitial, by over 0.01 eV. That was Ni in TiN, by 0.06, which can leave its site in several directions. A metal's expansion is an estimate, corrected by the finer mesh's stress and a guessed stiffness, and can differ by 0.05 Å from its relaxed structure's.", "segregation_energy_on_the_site_nearest_the_fault's_middle_eV": {"r2SCAN": -0.215, "PBEsol": -0.136, "RPBE": -0.159}, "agreement": "The methods agree on the sign. They span 0.079, or 46% of their mean size.", "sites": [{"height_ang": -1.17, "segregation_energy_eV": {"r2SCAN": -0.215, "PBEsol": -0.136, "RPBE": -0.159}, "r2SCAN": {"without_the_guest": {"neighbours_ang": "8 Pt at 2.787, 3 Pt at 2.806, 1 Pt at 2.950", "bader_charge_e": -0.01}, "neighbours_ang": "1 Pt at 2.574, 1 Pt at 2.596, 1 Pt at 2.629, 1 Pt at 2.655, 2 Pt at 2.662, 1 Pt at 2.805, 1 Pt at 2.929, 1 Pt at 2.951, 1 Pt at 3.078, 1 Pt at 3.107, 1 Pt at 3.133", "move_off_the_site_ang": 0.29, "bader_charge_e": 0.51, "segregation_on_the_coarser_mesh_eV": -0.209}}, {"height_ang": -3.47, "segregation_energy_eV": {"r2SCAN": -0.127, "PBEsol": -0.099, "RPBE": -0.111}, "r2SCAN": {"without_the_guest": {"neighbours_ang": "3 Pt at 2.782, 6 Pt at 2.787, 3 Pt at 2.806", "bader_charge_e": 0.01}, "neighbours_ang": "1 Pt at 2.559, 2 Pt at 2.588, 2 Pt at 2.724, 1 Pt at 2.794, 1 Pt at 2.807, 1 Pt at 2.855, 1 Pt at 2.867, 1 Pt at 3.029, 1 Pt at 3.039, 1 Pt at 3.086", "move_off_the_site_ang": 0.34, "bader_charge_e": 0.53, "segregation_on_the_coarser_mesh_eV": -0.118}}, {"height_ang": -5.74, "segregation_energy_eV": {"r2SCAN": -0.017}, "r2SCAN": {"without_the_guest": {"neighbours_ang": "6 Pt at 2.784, 6 Pt at 2.787", "bader_charge_e": 0.0}, "neighbours_ang": "1 Pt at 2.603, 2 Pt at 2.611, 1 Pt at 2.776, 2 Pt at 2.783, 3 Pt at 2.789, 1 Pt at 2.959, 2 Pt at 2.965", "move_off_the_site_ang": 0.22, "bader_charge_e": 0.52, "segregation_on_the_coarser_mesh_eV": -0.024}}, {"height_ang": -8.01, "segregation_energy_eV": {"r2SCAN": 0.007}, "r2SCAN": {"without_the_guest": {"neighbours_ang": "12 Pt at 2.786", "bader_charge_e": 0.0}, "neighbours_ang": "2 Pt at 2.647, 1 Pt at 2.695, 1 Pt at 2.711, 1 Pt at 2.716, 1 Pt at 2.774, 1 Pt at 2.783, 3 Pt at 2.858, 2 Pt at 2.915", "move_off_the_site_ang": 0.17, "bader_charge_e": 0.51, "segregation_on_the_coarser_mesh_eV": -0.006}}, {"height_ang": -10.29, "role": "the reference", "stands_at_eV": 0.0, "r2SCAN": {"without_the_guest": {"neighbours_ang": "12 Pt at 2.787", "bader_charge_e": 0.0}, "neighbours_ang": "1 Pt at 2.647, 1 Pt at 2.674, 1 Pt at 2.686, 1 Pt at 2.723, 1 Pt at 2.740, 1 Pt at 2.766, 1 Pt at 2.803, 1 Pt at 2.822, 1 Pt at 2.841, 1 Pt at 2.873, 1 Pt at 2.888, 1 Pt at 2.919", "move_off_the_site_ang": 0.15, "bader_charge_e": 0.51}}], "change_in_the_fault's_energy_for_each_percent_of_those_sites_mJ_per_m2": {"about": "It's an estimate for dilute guests spread at random, with no segregation. One part sums the energies on the 6 atomic planes of Pt nearest the fault, and is uncertain by about 1.0, from the reference alone. The other is from the fault's own stress, as each per cent changes the lattice by +0.025%, taken as alike along all axes.", "r2SCAN": -16.1, "its_parts": {"from_the_sites": -17.1, "from_the_lattice": 1.1}}, "relaxation_volume_at_the_reference_from_the_cell's_pressure_r2SCAN_ang3": 1.1, "clean_fault_r2SCAN": {"energy_mJ_per_m2": 338, "expansion_along_the_normal_ang": 0.09, "volume_for_each_site_ang3": 15.37}, "perfect_crystal_r2SCAN": {"space_group": "Fm-3m (225)", "unstrained_cell_to_which_the_indices_refer": {"a_ang": 3.942, "b_ang": 3.942, "c_ang": 3.942, "alpha": 90.0, "beta": 90.0, "gamma": 90.0}, "bulk_modulus_at_fixed_shape_and_sites_GPa": 271}, "structures_r2SCAN": {"about": "The atoms are those nearest the guest, in Å from it, with z along the fault's normal.", "cell_ang": [[8.361, -4.827, 0.0], [0.0, 9.655, 0.0], [-0.167, 1.513, 22.847]], "at_a_height_of_-1.17_ang": ["As 0.000 0.000 0.000", "Pt -0.185 1.224 2.257", "Pt 1.404 2.183 -0.052", "Pt -1.452 2.191 -0.054", "Pt 2.633 -0.336 -0.055", "Pt -0.017 1.316 -2.314", "Pt -2.642 -0.324 -0.054", "Pt 1.213 -1.184 2.235", "Pt 1.362 -1.100 -2.348", "Pt -1.400 -1.103 -2.352", "Pt -1.623 -1.218 2.315", "Pt 1.350 -2.798 -0.062", "Pt -1.419 -2.793 -0.056", "Pt 2.603 1.228 2.279", "Pt 2.773 1.332 -2.349", "Pt -2.809 1.327 -2.348", "Pt -2.968 1.210 2.274", "Pt -0.022 -3.506 -2.360", "Pt -0.183 -3.568 2.276", "Pt 1.205 3.670 2.287", "Pt -0.025 4.517 -0.063", "Pt -1.565 3.651 2.290", "Pt -0.181 -0.380 4.570", "Pt 1.385 3.747 -2.359", "Pt -1.427 3.748 -2.359", "Pt 4.174 2.121 -0.060", "Pt 4.019 -1.188 2.277", "Pt 1.373 0.523 -4.610", "Pt -1.410 0.524 -4.610", "Pt 4.138 -1.078 -2.361"], "at_the_reference": ["As 0.000 0.000 0.000", "Pt -0.017 1.561 -2.138", "Pt 1.378 -0.857 -2.125", "Pt -1.410 -0.856 -2.119", "Pt 1.373 2.347 0.147", "Pt -1.409 2.345 0.148", "Pt 2.761 -0.056 0.148", "Pt -2.798 -0.057 0.149", "Pt 1.367 -2.464 0.149", "Pt -1.406 -2.465 0.150", "Pt 1.368 0.746 2.414", "Pt -1.402 0.745 2.412", "Pt -0.018 -1.652 2.406", "Pt 2.782 1.561 -2.135", "Pt -2.815 1.560 -2.133", "Pt -0.018 -3.281 -2.129", "Pt -0.017 3.169 2.419", "Pt 2.772 -1.664 2.419", "Pt -2.805 -1.663 2.418", "Pt 1.380 0.753 -4.407", "Pt -1.413 0.753 -4.406", "Pt -0.017 -1.661 -4.400", "Pt -1.415 3.962 -2.137", "Pt 4.158 -0.852 -2.136", "Pt -0.018 4.768 0.144", "Pt 2.759 -3.270 -2.133", "Pt 4.164 2.360 0.145", "Pt -2.793 -3.269 -2.133", "Pt 4.161 -2.468 0.145", "Pt 2.762 3.163 2.420"]}, "run_times": ["r²SCAN relaxation of the perfect crystal, in the DFT code (1 atoms): 16 s on 8 vCPUs (AMD EPYC).", "r²SCAN single points of the perfect crystal, in the DFT code (10 atoms): 279 s on 8 vCPUs (AMD EPYC).", "r²SCAN relaxations and single points along a slip, in the DFT code, 2 runs (10 atoms): 552 to 7,448 s each on 16 vCPUs (Intel Xeon, Intel Xeon 6975P-C).", "a search of a guest's sites and forms on the learned potential PET-MAD (120 atoms): 90 s on 16 vCPUs (AMD EPYC).", "r²SCAN runs of the wide cell without a guest, in the DFT code, 2 runs (120 atoms): 354 to 2,115 s each on 16 vCPUs (Intel Xeon, Intel Xeon 6975P-C).", "r²SCAN relaxation and single point of a guest at one site, in the DFT code, 10 runs (120 atoms): 107 to 168 s each on one H100.", "PBEsol search for the perfect crystal's volume, in the DFT code (1 atoms): 5 s on 8 vCPUs (AMD EPYC).", "PBEsol single points on r²SCAN's structures, in the DFT code, 3 runs (120 atoms): 756 to 2,617 s each on 16 vCPUs (AMD EPYC, AMD EPYC 9755, Intel Xeon).", "RPBE search for the perfect crystal's volume, in the DFT code (1 atoms): 5 s on 8 vCPUs (AMD EPYC).", "RPBE single points on r²SCAN's structures, in the DFT code, 3 runs (120 atoms): 793 to 1,972 s each on 16 vCPUs (AMD EPYC, AMD EPYC 9755, Intel Xeon)."]}